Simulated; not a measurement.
{"formula": "Ni2Ta9Se6", "space_group": "P-62m", "property": "orbital make-up of the electronic states", "method": {"name": "r²SCAN, with Löwdin's projections of the states", "program": "our DFT code", "known_error": "In our tests on 61 crystals, our DFT code and VASP agreed within 0.05 eV on a centre and 1 point on a share nine times in ten, but another choice of orbitals often changes a share by 10 to 60% of itself, and typically moves a centre by 0.1 eV, or by 0.3 for an early metal's d and 0.7 for a metal's p."}, "notes": ["Our DFT code projects the states on free atoms' orbitals, made orthogonal by Löwdin's method, and our own script averages over energy, so counts and shares are approximate.", "A shell's centre is the mean energy of the middle 80% of its filled states, over all its element's atoms, and its marks are the means around their 10% and 90% points. Its count includes its share of the bonds, so a formally empty shell has one too.", "Energies are from the Fermi level, and states are counted down to −12 eV, or −17 for Ta 5d and Se 4p. A shell may have gaps between its marks, so its centre is a mean and needn't be a level. Weight in a distant band can pull a mark far out, and the centre too.", "Densities of states are of both spins, and are converged to about 5%, except beside narrow peaks and in dips. Those at the Fermi level are averaged over about 0.1 eV, so beside a steep edge they take in its tail.", "The rest of the states lies in shells that aren't named, such as most elements' outer s, or in no orbital, as between the atoms. Most metals' empty p shells aren't projected on, so their neighbours' counts and shares take in part of that weight.", "These states are calculated without spin–orbit coupling, which would split Se 4p and Ta 5d."], "structure": {"cell": {"a": 10.368, "c": 3.463}, "sites": [["Ni", "2c", "1/3", "2/3", 0], ["Ta", "3f", 0.4555, 0, 0], ["Ta", "6k", 0.2034, 0.7319, 0.5], ["Se", "3f", 0.7124, 0, 0], ["Se", "3g", 0.264, 0, 0.5]], "relaxed_in": "r²SCAN", "starting_structure": "a guess, made by putting other elements into another crystal's structure, and relaxing or resizing it with learned potentials"}, "values": {"filled_shells": {"Ni 3d": {"electrons_per_atom": 8.6, "centre_eV": -2.92, "lower_mark_eV": -3.9, "upper_mark_eV": -1.1}, "Ta 5d": {"electrons_per_atom": 4.1, "centre_eV": -2.73, "lower_mark_eV": -6.4, "upper_mark_eV": -0.4}, "Se 4p": {"electrons_per_atom": 4.4, "centre_eV": -4.63, "lower_mark_eV": -6.8, "upper_mark_eV": -2.0}}, "states_at_the_fermi_level_per_eV_per_atom": 0.38, "mean_states_per_eV_per_atom_in_ranges_from_the_fermi_level": {"−1.5 to 0 eV": 0.64, "−0.3 to 0 eV": 0.75, "0 to 0.3 eV": 0.28, "0 to 1.5 eV": 0.49}, "shares_at_the_fermi_level_percent": {"Ta 5d": 71, "Ni 3d": 18, "Se 4p": 6, "the rest": 5}, "states_at_the_fermi_level_per_eV_per_atom_of_its_element": {"Ni 3d": 0.58, "Ta 5d": 0.51, "Se 4p": 0.065}}, "ground_state": {"method": "r²SCAN", "program": "our DFT code", "energy_above_hull_meV_per_atom": 27, "magnetic_order": "none"}, "notes_on_the_results": {"notes": ["Within 1.5 eV of the Fermi level the density of states, per eV and atom and averaged over about 0.1 eV, is highest (1.06) at −1.45 eV. It stays above half of that from −2.38 to −0.98 eV, which reaches beyond those 1.5 eV. Within 1.5 eV of the Fermi level it is lowest (0.28) at +0.15 eV."]}, "run_times": {"this_property": ["Our DFT code, r²SCAN single point with density of states (17 atoms, 160 k-points, 1,216-point k-mesh for the density of states): 46 s on 16 vCPUs (AMD EPYC)."]}}